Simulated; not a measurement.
{"formula": "LaIr3Al5", "space_group": "Pnma", "property": "orbital make-up of the electronic states", "method": {"name": "r²SCAN, with Löwdin's projections of the states", "program": "our DFT code", "known_error": "In our tests on 61 crystals, our DFT code and VASP agreed within 0.05 eV on a centre and 1 point on a share nine times in ten, but another choice of orbitals often changes a share by 10 to 60% of itself, and typically moves a centre by 0.1 eV, or by 0.3 for an early metal's d and 0.7 for a metal's p."}, "notes": ["Our DFT code projects the states on free atoms' orbitals, made orthogonal by Löwdin's method, and our own script averages over energy, so counts and shares are approximate.", "A shell's centre is the mean energy of the middle 80% of its filled states, over all its element's atoms, and its marks are the means around their 10% and 90% points. Its count includes its share of the bonds, so a formally empty shell has one too.", "Energies are from the Fermi level, and states are counted down to −12 eV, or −17 for La 5d and Al 3p. A shell may have gaps between its marks, so its centre is a mean and needn't be a level. Weight in a distant band can pull a mark far out, and the centre too.", "Densities of states are of both spins, and are converged to about 5%, except beside narrow peaks and in dips. Those at the Fermi level are averaged over about 0.1 eV, so beside a steep edge they take in its tail.", "The rest of the states lies in shells that aren't named, such as most elements' outer s, or in no orbital, as between the atoms. Most metals' empty p shells aren't projected on, so their neighbours' counts and shares take in part of that weight.", "The d shell of La is wide enough to take in part of the neighbours' states, so its weight in the filled states and at the Fermi level can be too high.", "The f shell of La is empty in the free atom, so its count is mixed in from other states, and its weight in the filled states and at the Fermi level depends much on the projection.", "These states are calculated without spin–orbit coupling, which would split Ir 5d."], "structure": {"cell": {"a": 19.824, "b": 4.091, "c": 7.484}, "sites": [["La", "4c", 0.1419, 0.25, 0.0939], ["Ir", "4c", 0.2214, 0.25, 0.5365], ["Ir", "4c", 0.4029, 0.25, 0.9432], ["Ir", "4c", 0.4324, 0.25, 0.3359], ["Al", "4c", 0.0202, 0.25, 0.3912], ["Al", "4c", 0.1061, 0.25, 0.659], ["Al", "4c", 0.2803, 0.25, 0.8412], ["Al", "4c", 0.3055, 0.25, 0.2419], ["Al", "4c", 0.4853, 0.25, 0.6401]], "relaxed_in": "r²SCAN", "starting_structure": "a guess, made by putting other elements into another crystal's structure, and relaxing or resizing it with learned potentials"}, "values": {"filled_shells": {"La 5d": {"electrons_per_atom": 2.2, "centre_eV": -2.48, "lower_mark_eV": -6.2, "upper_mark_eV": -0.3}, "La 4f": {"electrons_per_atom": 0.2, "centre_eV": -1.71, "lower_mark_eV": -4.4, "upper_mark_eV": -0.2}, "Ir 5d": {"electrons_per_atom": 8.2, "centre_eV": -2.88, "lower_mark_eV": -5.0, "upper_mark_eV": -1.3}, "Al 3p": {"electrons_per_atom": 2.1, "centre_eV": -3.86, "lower_mark_eV": -8.0, "upper_mark_eV": -0.6}}, "states_at_the_fermi_level_per_eV_per_atom": 0.42, "mean_states_per_eV_per_atom_in_ranges_from_the_fermi_level": {"−1.5 to 0 eV": 0.51, "−0.3 to 0 eV": 0.54, "0 to 0.3 eV": 0.34, "0 to 1.5 eV": 0.26}, "shares_at_the_fermi_level_percent": {"Al 3p": 41, "Ir 5d": 30, "La 5d": 14, "La 4f": 2, "the rest": 12}, "states_at_the_fermi_level_per_eV_per_atom_of_its_element": {"La 5d": 0.53, "La 4f": 0.081, "Ir 5d": 0.38, "Al 3p": 0.31}}, "ground_state": {"method": "r²SCAN", "program": "our DFT code", "energy_above_hull_meV_per_atom": 6, "magnetic_order": "none"}, "notes_on_the_results": {"notes": ["Within 1.5 eV of the Fermi level the density of states, per eV and atom and averaged over about 0.1 eV, is highest (0.59) at −1.20 eV. Within 1.5 eV of the Fermi level it is lowest (0.15) at +1.05 eV."]}, "run_times": {"this_property": ["Our DFT code, r²SCAN single point with density of states (36 atoms, 135 k-points, 576-point k-mesh for the density of states): 2.5 min on 16 vCPUs (AMD EPYC)."]}}